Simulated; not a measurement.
{"material": "P4₂/mnm SnO₂(100) on P4₂/mnm Bi₂MgO₆(100)", "family": "junctions of semiconductors and insulators", "design": {"substrate": "Bi2MgO6", "film": "SnO2", "fit": 1}, "method": "One abrupt interface between two stoichiometric slabs in vacuum, at 0 K, with the film strained to the substrate. Indices are on the axes of each space group's standard setting. Each crystal was relaxed beforehand in r²SCAN+rVV10 in VASP. The learned potential PET-MAD ranked its faces and endings, and with D3 chose the arrangement, and but for magnetic metals and some other magnets set the film's thinning and inner displacements and each slab's far face, which DFT holds as they are. r²SCAN+rVV10 in our DFT code (PAW, 480 eV, dipole correction) relaxed up to 6 Å on each side of the interface, and the same atoms of each slab alone, for up to three pairs of endings. The values are those of the pair with the highest work of separation less the cost of its two cuts, which is the potential's less what the bare slabs gain in DFT. Band edges are those of the unstrained bulk crystals in HSE06, plus any spin–orbit shift from r²SCAN in VASP, lined up by the atoms' potentials in each slab's middle, and followed to the interface along any field there.", "check_against_measurements": {"summary": "The valence offsets were compared with published measurements on 103 pairs, whatever face was measured, and the conduction offsets on 40, many of them derived from measured gaps. They were 0.91 and 0.93 eV off (root mean square). Half of the valence offsets were within 0.38 eV, but 19 missed by over 1 eV, and the worst by 3.9 eV. Sorted afterwards, those with a face that is said to be made neutral by a partly filled plane, or with a warning of a field, did no better than predicting no change, and those with a gap of over 6 eV were about 1.2 eV off. The work and the dipole are unchecked. About a fifth of the library was added after this comparison: most of its magnets, ordered alloys and semimetals, every crystal of over 24 atoms, and those with Pr, Nd or a noble gas.", "properties": {"valence offset": {"bar": "missed, with a mean error in a change of 0.92 eV, against a bar of 0.35 and 1.76 for predicting no change", "least_change_taken_as_resolved": "0.95 eV"}, "conduction offset": {"bar": "missed, with a mean error in a change of 0.70 eV, against a bar of 0.35 and 1.42 for predicting no change", "least_change_taken_as_resolved": "0.95 eV"}}}, "warnings": ["Spin–orbit coupling may close or invert Bi₂MgO₆'s gap, which these edges don't allow for, so they may be out by a few tenths of an eV.", "Nothing tests how far the two crystals would react in time, or whether this interface could be grown. Other faces, endings or oxygen contents can give very different values."], "substrate": {"formula": "Bi2MgO6", "space_group": "P4_2/mnm", "lattice_lengths_A": [4.826, 4.826, 9.764], "face": "(100)", "cells_in_the_ending": 1, "outer_planes_before_relaxing": "O₃, Bi₂Mg at 1.0 Å, O₃ at 1.9 Å, O₃ at 2.4 Å", "on_the_relaxed_bare_face": "each element's outermost atom lies at a depth of 0.0 Å for O, 1.1 Å for Mg and 1.1 Å for Bi", "hse06_gap_eV": 1.07, "r2scan_rvv10_gap_without_spin_orbit_coupling_eV": 0.1, "spin_orbit_coupling_included": true, "bare_ionisation_energy_eV": 8.96, "bare_electron_affinity_eV": 7.89}, "film": {"formula": "SnO2", "space_group": "P4_2/mnm", "lattice_lengths_A": [4.752, 4.752, 3.205], "face": "(100)", "cells_in_the_ending": 1, "outer_planes_before_relaxing": "O, Sn at 0.9 Å, O at 1.8 Å, O at 2.4 Å", "on_the_relaxed_bare_face": "each element's outermost atom lies at a depth of 0.0 Å for O and 1.0 Å for Sn", "note": "The lattice lengths are the unstrained crystal's, and the bare levels the strained film's.", "hse06_gap_eV": 2.85, "r2scan_rvv10_gap_without_spin_orbit_coupling_eV": 1.75, "spin_orbit_coupling_included": true, "bare_ionisation_energy_eV": 9.27, "bare_electron_affinity_eV": 6.41}, "fit": "3 cells of SnO₂(100) on 1 of Bi₂MgO₆(100), with [010] along [010], in 47.1 Å² and 162 atoms; the film is strained by +1.6% and +1.6% in the plane and −1.9% along its normal", "values": {"valence_offset_eV": 0.05, "conduction_offset_eV": 1.83, "work_of_separation_J_per_m2": 2.96, "shortest_distance_across_A": 2.03, "interface_dipole_eV": 0.36, "alignment": "between types I and II, as the two valence edges are nearly level"}, "standard_errors": {}, "definitions": {"valence_offset_eV": "The film's valence edge less the substrate's.", "conduction_offset_eV": "The film's conduction edge less the substrate's.", "work_of_separation_J_per_m2": "The energy to part the interface into two relaxed slabs, with the film still strained.", "shortest_distance_across_A": "The shortest distance between an atom of the substrate and one of the film.", "interface_dipole_eV": "How far joining raises the film's levels against the substrate's, from where a common vacuum level puts them."}, "search": ["the learned potential PET-MAD, with D3's dispersion, relaxed 32 placings of 2 pairs of endings, and has a work of separation of 2.87 J/m² for this one", "Bi₂MgO₆ ends, before relaxing and in one cell of its face, in O₃, Bi₂Mg at 1.0 Å, O₃ at 1.9 Å, O₃ at 2.4 Å", "SnO₂ ends, before relaxing and in one cell of its face, in O, Sn at 0.9 Å, O at 1.8 Å, O at 2.4 Å"], "other_endings": [], "bonding": "shortest distance across 2.03 Å (O–Mg, the film's atom first); contacts within 1.17 times their covalent radii and 0.7 Å of both atoms' shortest: O–Mg 2.1 per nm² at 2.03 Å, Sn–O 6.4 per nm² at 2.05–2.07 Å, O–Bi 4.2 per nm² at 2.12 Å", "structure": {"cell_A": [[4.826, 0.0, 0.0], [0.0, 9.764, 0.0], [0.0, 0.0, 56.0]], "symbols": "O O O Bi Bi Mg O O O O O O Bi Bi Mg O O O O O O Bi Bi Mg O O O O O O Bi Bi Mg O O O O O O Bi Bi Mg O O O O O O Bi Bi Mg O O O O O O Bi Bi Mg O O O O O O Bi Bi Mg O O O O O O Bi Bi Mg O O O O O O Bi Bi Mg O O O O Sn O O Sn O O Sn O O Sn O O Sn O O Sn O O Sn O O Sn O O Sn O O Sn O O Sn O O Sn O O Sn O O Sn O O Sn O O Sn O O Sn O O Sn O O Sn O O Sn O O Sn O O Sn O O Sn O O Sn O", "substrate_atoms": 90, "positions_from_the_learned_potential_A": [[3.23, 0.0, 6.73], [3.11, 6.55, 6.76], [3.1, 3.22, 6.76], [2.49, 1.66, 7.81], [2.49, 8.11, 7.81], [2.48, 4.88, 7.79], [1.35, 3.26, 8.66], [1.35, 6.51, 8.66], [1.33, 9.76, 8.58], [3.82, 4.88, 9.31], [3.85, 8.18, 9.35], [3.85, 1.59, 9.35], [4.82, 6.51, 10.24], [4.82, 3.25, 10.24], [0.0, 0.0, 10.24], [0.95, 1.61, 11.13], [0.95, 8.16, 11.13], [0.96, 4.88, 11.18], [3.37, 9.76, 11.71], [3.35, 6.5, 11.72], [3.35, 3.26, 11.72], [2.41, 1.63, 12.65], [2.41, 8.14, 12.65], [2.41, 4.88, 12.65], [1.49, 3.27, 13.58], [1.49, 6.49, 13.58], [1.46, 0.0, 13.61], [3.87, 4.88, 14.11], [3.9, 8.15, 14.14], [3.9, 1.61, 14.14], [0.0, 6.51, 15.07], [0.0, 3.25, 15.07], [0.0, 0.0, 15.07], [0.93, 1.61, 15.99], [0.93, 8.15, 15.99], [0.95, 4.88, 16.02], [3.37, 0.0, 16.52], [3.34, 6.49, 16.55], [3.34, 3.27, 16.55], [2.41, 1.63, 17.48], [2.41, 8.14, 17.48], [2.41, 4.88, 17.48], [1.49, 3.27, 18.4], [1.49, 6.49, 18.4], [1.46, 0.0, 18.43], [3.87, 4.88, 18.94], [3.9, 8.15, 18.96], [3.9, 1.61, 18.96], [0.0, 6.51, 19.89], [0.0, 3.25, 19.89], [0.0, 0.0, 19.89], [0.93, 1.61, 20.82], [0.93, 8.15, 20.82], [0.95, 4.88, 20.85], [3.37, 0.0, 21.35], [3.34, 6.49, 21.38], [3.34, 3.27, 21.38], [2.41, 1.63, 22.3], [2.41, 8.14, 22.3], [2.41, 4.88, 22.3], [1.49, 3.27, 23.23], [1.49, 6.49, 23.23], [1.46, 0.0, 23.26], [3.87, 4.88, 23.76], [3.9, 8.15, 23.79], [3.9, 1.61, 23.79], [0.0, 6.51, 24.72], [0.0, 3.25, 24.72], [0.0, 0.0, 24.72], [0.92, 1.62, 25.65], [0.92, 8.15, 25.65], [0.95, 4.88, 25.68], [3.36, 0.0, 26.18], [3.35, 6.5, 26.22], [3.35, 3.26, 26.22], [2.41, 1.62, 27.13], [2.41, 8.14, 27.13], [2.43, 4.88, 27.12], [1.51, 3.28, 28.06], [1.51, 6.48, 28.06], [1.45, 0.0, 28.09], [3.91, 4.88, 28.63], [3.89, 8.16, 28.62], [3.89, 1.6, 28.61], [0.02, 6.56, 29.52], [0.02, 3.21, 29.52], [4.8, 9.76, 29.62], [0.94, 1.63, 30.48], [0.94, 8.13, 30.48], [0.96, 4.88, 30.52], [0.64, 8.13, 49.27], [0.06, 9.76, 48.24], [3.8, 8.13, 47.37], [1.47, 9.76, 46.78], [2.41, 8.13, 45.88], [3.33, 9.76, 44.97], [0.91, 8.13, 44.48], [0.0, 9.76, 43.56], [3.93, 8.14, 42.63], [1.51, 0.0, 42.16], [2.42, 8.13, 41.23], [3.32, 9.76, 40.3], [0.91, 8.13, 39.83], [0.0, 9.76, 38.9], [3.93, 8.14, 37.97], [1.51, 0.0, 37.5], [2.42, 8.13, 36.57], [3.33, 9.76, 35.66], [0.91, 8.14, 35.18], [4.81, 9.76, 34.24], [3.9, 8.12, 33.35], [1.48, 0.0, 32.86], [2.42, 8.17, 31.9], [3.32, 9.76, 31.02], [0.64, 1.62, 49.27], [0.06, 3.25, 48.24], [3.8, 1.62, 47.37], [1.47, 3.25, 46.78], [2.41, 1.62, 45.88], [3.33, 3.25, 44.97], [0.91, 1.63, 44.48], [0.0, 3.25, 43.56], [3.93, 1.63, 42.63], [1.51, 3.26, 42.16], [2.42, 1.62, 41.23], [3.32, 3.25, 40.3], [0.91, 1.62, 39.83], [0.0, 3.25, 38.9], [3.93, 1.63, 37.97], [1.51, 3.26, 37.5], [2.42, 1.62, 36.57], [3.33, 3.26, 35.66], [0.91, 1.62, 35.18], [0.01, 3.24, 34.25], [3.9, 1.64, 33.34], [1.51, 3.24, 32.84], [2.42, 1.59, 31.9], [3.33, 3.27, 31.01], [0.64, 4.88, 49.27], [0.06, 6.5, 48.24], [3.8, 4.88, 47.37], [1.47, 6.5, 46.78], [2.41, 4.88, 45.88], [3.33, 6.5, 44.97], [0.91, 4.88, 44.48], [0.0, 6.51, 43.56], [3.93, 4.88, 42.63], [1.51, 6.51, 42.16], [2.42, 4.88, 41.23], [3.32, 6.5, 40.3], [0.91, 4.87, 39.83], [0.0, 6.51, 38.9], [3.93, 4.88, 37.97], [1.51, 6.51, 37.5], [2.42, 4.88, 36.57], [3.33, 6.5, 35.66], [0.92, 4.88, 35.17], [0.01, 6.52, 34.25], [3.94, 4.88, 33.34], [1.51, 6.52, 32.84], [2.43, 4.88, 31.98], [3.32, 6.5, 31.01]], "relaxed_positions_A": [[3.23, 0.0, 6.73], [3.11, 6.55, 6.76], [3.1, 3.22, 6.76], [2.49, 1.66, 7.81], [2.49, 8.11, 7.81], [2.48, 4.88, 7.79], [1.35, 3.26, 8.66], [1.35, 6.51, 8.66], [1.33, 9.76, 8.58], [3.82, 4.88, 9.31], [3.85, 8.18, 9.35], [3.85, 1.59, 9.35], [4.82, 6.51, 10.24], [4.82, 3.25, 10.24], [0.0, 0.0, 10.24], [0.95, 1.61, 11.13], [0.95, 8.16, 11.13], [0.96, 4.88, 11.18], [3.37, 9.76, 11.71], [3.35, 6.5, 11.72], [3.35, 3.26, 11.72], [2.41, 1.63, 12.65], [2.41, 8.14, 12.65], [2.41, 4.88, 12.65], [1.49, 3.27, 13.58], [1.49, 6.49, 13.58], [1.46, 0.0, 13.61], [3.87, 4.88, 14.11], [3.9, 8.15, 14.14], [3.9, 1.61, 14.14], [0.0, 6.51, 15.07], [0.0, 3.25, 15.07], [0.0, 0.0, 15.07], [0.93, 1.61, 15.99], [0.93, 8.15, 15.99], [0.95, 4.88, 16.02], [3.37, 0.0, 16.52], [3.34, 6.49, 16.55], [3.34, 3.27, 16.55], [2.41, 1.63, 17.48], [2.41, 8.14, 17.48], [2.41, 4.88, 17.48], [1.49, 3.27, 18.4], [1.49, 6.49, 18.4], [1.46, 0.0, 18.43], [3.87, 4.88, 18.94], [3.9, 8.15, 18.96], [3.9, 1.61, 18.96], [0.0, 6.51, 19.89], [0.0, 3.25, 19.89], [0.0, 0.0, 19.89], [0.93, 1.61, 20.82], [0.93, 8.15, 20.82], [0.95, 4.88, 20.85], [3.37, 0.0, 21.35], [3.34, 6.49, 21.38], [3.34, 3.27, 21.38], [2.41, 1.63, 22.3], [2.41, 8.14, 22.3], [2.41, 4.88, 22.3], [1.49, 3.27, 23.23], [1.49, 6.49, 23.23], [1.46, 0.0, 23.26], [3.87, 4.88, 23.76], [3.9, 8.15, 23.79], [3.9, 1.61, 23.79], [0.0, 6.51, 24.72], [0.0, 3.25, 24.72], [0.0, 0.0, 24.72], [0.93, 1.62, 25.64], [0.93, 8.15, 25.64], [0.95, 4.88, 25.67], [3.36, -0.0, 26.17], [3.35, 6.5, 26.21], [3.35, 3.26, 26.21], [2.41, 1.62, 27.13], [2.41, 8.14, 27.13], [2.43, 4.88, 27.12], [1.5, 3.28, 28.06], [1.5, 6.48, 28.06], [1.45, -0.0, 28.08], [3.92, 4.88, 28.62], [3.9, 8.16, 28.6], [3.9, 1.61, 28.6], [0.02, 6.55, 29.52], [0.02, 3.21, 29.52], [4.8, 9.76, 29.61], [0.94, 1.63, 30.47], [0.94, 8.13, 30.47], [0.97, 4.88, 30.51], [0.64, 8.13, 49.26], [0.06, 9.76, 48.23], [3.8, 8.13, 47.36], [1.47, 9.76, 46.77], [2.41, 8.13, 45.87], [3.33, 9.76, 44.96], [0.91, 8.14, 44.47], [0.0, 9.76, 43.55], [3.92, 8.14, 42.62], [1.51, 0.0, 42.15], [2.42, 8.13, 41.22], [3.32, 9.76, 40.29], [0.91, 8.13, 39.82], [0.0, 9.76, 38.89], [3.92, 8.14, 37.96], [1.51, 0.0, 37.49], [2.42, 8.13, 36.56], [3.32, 9.76, 35.64], [0.91, 8.14, 35.16], [4.81, 9.76, 34.23], [3.9, 8.12, 33.32], [1.47, -0.0, 32.85], [2.42, 8.17, 31.89], [3.31, 9.76, 31.0], [0.64, 1.62, 49.26], [0.06, 3.25, 48.23], [3.8, 1.62, 47.36], [1.47, 3.25, 46.77], [2.41, 1.62, 45.87], [3.33, 3.25, 44.96], [0.91, 1.63, 44.47], [0.0, 3.25, 43.55], [3.92, 1.63, 42.62], [1.51, 3.26, 42.15], [2.42, 1.63, 41.22], [3.32, 3.25, 40.29], [0.91, 1.62, 39.82], [0.0, 3.25, 38.89], [3.92, 1.63, 37.96], [1.51, 3.26, 37.49], [2.42, 1.63, 36.56], [3.33, 3.26, 35.64], [0.91, 1.62, 35.16], [0.01, 3.24, 34.24], [3.9, 1.64, 33.32], [1.51, 3.24, 32.82], [2.42, 1.59, 31.89], [3.32, 3.27, 30.99], [0.64, 4.88, 49.26], [0.06, 6.51, 48.23], [3.8, 4.88, 47.36], [1.47, 6.51, 46.77], [2.41, 4.88, 45.87], [3.33, 6.51, 44.96], [0.91, 4.88, 44.47], [0.0, 6.51, 43.55], [3.92, 4.89, 42.62], [1.51, 6.51, 42.15], [2.42, 4.88, 41.22], [3.32, 6.5, 40.29], [0.91, 4.88, 39.82], [0.0, 6.51, 38.89], [3.92, 4.89, 37.96], [1.51, 6.51, 37.49], [2.42, 4.88, 36.56], [3.33, 6.51, 35.64], [0.93, 4.88, 35.15], [0.01, 6.52, 34.24], [3.94, 4.88, 33.32], [1.51, 6.52, 32.82], [2.43, 4.88, 31.97], [3.32, 6.49, 30.99]], "largest_force_eV_per_A": 0.016}, "run_times": ["structure search with the learned potential PET-MAD and D3 (162 atoms): 383 s on 16 vCPUs (AMD EPYC).", "r²SCAN+rVV10 potentials and edges of a bulk crystal in our DFT code, 2 runs (6 to 18 atoms): 6 s each on 16 vCPUs (AMD EPYC, Intel Xeon).", "HSE06 band edges of a bulk crystal in our DFT code, 2 runs (6 to 18 atoms): 5 to 12 s each on 16 vCPUs (AMD EPYC).", "r²SCAN+rVV10 relaxation of a slab in our DFT code, 3 runs (72 to 162 atoms): 40 to 470 s each on 16 vCPUs (AMD EPYC, Intel Xeon).", "r²SCAN+rVV10 single point of a slab in our DFT code, 3 runs (72 to 162 atoms): 35 to 178 s each on 16 vCPUs (AMD EPYC)."]}